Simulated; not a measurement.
{"series": "Clusters of 2 atoms on bare RuO₂(110)", "what_changes": "the metal", "about": "These values are gathered from the members' own records, and the series may have further members that aren't given here. A pair of members is compared in the methods that have both. The methods disagree on it if two put it in opposite orders, each by more than any stated margin, and it's otherwise too close to tell if one is within that margin. Signs are counted likewise. A percentage is null where the mean size is within the margin. Agreement between methods doesn't show that they're right.", "quantities": [{"quantity": "heaped less flat, for the whole cluster (positive if flat is lower), in eV", "methods_and_checks": ["Slab DFT in our DFT code, on the lowest flat and heaped clusters that a search with learned potentials and DFT found. Each semilocal method relaxed those, and any hybrid's or VASP's values are single points. A positive binding is a gain. One that breaks or much stretches a bond of the slab counts as reacted, and is used only where no other was found, or where most clusters react. A cluster is heaped if an atom sits on top of others, or stands over 1.2 Å above one and clearly further from the slab, so an upright one counts. Any other is called flat, and can be tilted, puckered or even three-dimensional. Either may be a saddle. This method missed our own marks against measurements. In r²SCAN+rVV10, dimers' binding on metals had a median error of 47% (0.09 eV; always guessing the measured median gives 34%), too strong in 6 of 14, with the right sign in 10 of 11 changes over 0.1 eV. Lone atoms' binding, nearly all on metals, had a median error of 26% (0.53 eV; always guessing the measured median gives 15%), too strong in 21 of 26, with the right sign in 48 of 62 changes over 0.1 eV. Whether the flat cluster of six is the lower gave the observed wetting in 50 of 59 pairs, and wrongly said 'wets' in 9 and 'does not wet' in 0, while guessing that metals alone are wetted gets 50. No nitride, silica or passivated face was among these. The search can miss a form's lowest cluster, and the slab, its mesh or a sheet's cell can be too small. A search of twice the effort from another seed, on 25 random pairs whose surface mostly stays intact, ended over 0.1 eV lower for 8 of 129 structures and as much higher for 1 (by at most 1.2 eV, or 11% of that one's binding against free atoms). It found 6 forms that the first hadn't, and missed 3. With a denser mesh (and a metal one layer thicker) or a wider sheet, the binding per atom of 12 clusters of four against free atoms moved by at most 0.09 eV (2%). Heaped less flat moved by at most 0.11 eV (10% of its mean size), but for one case whose new search missed the lowest heap, by 2.0 eV."], "members": [{"member": "Ag", "note": "Its own record lists doubts.", "PBEsol": 1.65, "RPBE": 0.82}, {"member": "Al", "note": "A reacted structure lies 0.5 eV lower in PBEsol. Its own record lists doubts.", "PBEsol": 3.65, "r²SCAN+rVV10": 3.7, "RPBE": 2.75}, {"member": "Au", "note": "In RPBE its lone adatom is another, from a wider search. Its own record lists doubts.", "PBEsol": 1.42, "r²SCAN+rVV10": 1.32, "RPBE": 0.86}, {"member": "Co", "note": "A reacted structure lies 0.5 eV lower in PBEsol. In r²SCAN+rVV10 its lone adatom is another, from a wider search. Its own record lists doubts.", "PBEsol": 1.9, "r²SCAN+rVV10": 1.95, "RPBE": 1.22}, {"member": "Cu", "note": "In r²SCAN+rVV10 and RPBE its lone adatom is another, from a wider search. Its own record lists doubts.", "PBEsol": 2.12, "r²SCAN+rVV10": 2.13, "RPBE": 1.62}, {"member": "Fe", "note": "Its own record lists doubts.", "PBEsol": 2.38, "r²SCAN+rVV10": 2.59, "RPBE": 1.63}, {"member": "Ir", "note": "A reacted structure lies 1.0 eV lower in PBEsol. Its own record lists doubts.", "PBEsol": 1.79, "RPBE": 1.44}, {"member": "Ni", "note": "A reacted structure lies 0.5 eV lower in PBEsol. In RPBE its lone adatom is another, from a wider search. Its own record lists doubts.", "PBEsol": 2.08, "r²SCAN+rVV10": 2.29, "RPBE": 1.23}, {"member": "Pt", "note": "Its own record lists doubts.", "PBEsol": 2.07, "r²SCAN+rVV10": 1.77, "RPBE": 1.5}, {"member": "Rh", "note": "Its own record lists doubts.", "PBEsol": 2.41, "r²SCAN+rVV10": 2.34, "RPBE": 1.3}, {"member": "Ru", "note": "A reacted structure lies 0.6 eV lower in PBEsol. Its own record lists doubts.", "PBEsol": 2.54, "r²SCAN+rVV10": 2.02, "RPBE": 1.29}, {"member": "Sb", "note": "Its own record lists doubts.", "PBEsol": 2.24}, {"member": "Sn", "note": "Its own record lists doubts.", "PBEsol": 3.14}, {"member": "Zn", "note": "Its own record lists doubts.", "PBEsol": 1.99, "r²SCAN+rVV10": 1.8, "RPBE": 1.31}], "agreement": {"margin": 0.05, "RPBE against PBEsol": {"on_each_member's_sign": {"agree": 12, "disagree": 0}, "on_each_pair's_order": {"agree": 45, "disagree": 11, "too_close_to_tell": 10}, "mean_difference": -0.752, "mean_absolute_difference_as_percent_of_the_mean_size": 34.7, "mean_absolute_difference_in_changes_between_members_as_percent_of_their_mean_size": 49.6}, "r²SCAN+rVV10 against PBEsol": {"on_each_member's_sign": {"agree": 10, "disagree": 0}, "on_each_pair's_order": {"agree": 33, "disagree": 6, "too_close_to_tell": 6}, "mean_difference": -0.065, "mean_absolute_difference_as_percent_of_the_mean_size": 7.6, "mean_absolute_difference_in_changes_between_members_as_percent_of_their_mean_size": 43.0}}}, {"quantity": "binding per atom, against lone adatoms, in eV", "methods_and_checks": ["Slab DFT in our DFT code, on the lowest flat and heaped clusters that a search with learned potentials and DFT found. Each semilocal method relaxed those, and any hybrid's or VASP's values are single points. A positive binding is a gain. One that breaks or much stretches a bond of the slab counts as reacted, and is used only where no other was found, or where most clusters react. A cluster is heaped if an atom sits on top of others, or stands over 1.2 Å above one and clearly further from the slab, so an upright one counts. Any other is called flat, and can be tilted, puckered or even three-dimensional. Either may be a saddle. This method missed our own marks against measurements. In r²SCAN+rVV10, dimers' binding on metals had a median error of 47% (0.09 eV; always guessing the measured median gives 34%), too strong in 6 of 14, with the right sign in 10 of 11 changes over 0.1 eV. Lone atoms' binding, nearly all on metals, had a median error of 26% (0.53 eV; always guessing the measured median gives 15%), too strong in 21 of 26, with the right sign in 48 of 62 changes over 0.1 eV. Whether the flat cluster of six is the lower gave the observed wetting in 50 of 59 pairs, and wrongly said 'wets' in 9 and 'does not wet' in 0, while guessing that metals alone are wetted gets 50. No nitride, silica or passivated face was among these. The search can miss a form's lowest cluster, and the slab, its mesh or a sheet's cell can be too small. A search of twice the effort from another seed, on 25 random pairs whose surface mostly stays intact, ended over 0.1 eV lower for 8 of 129 structures and as much higher for 1 (by at most 1.2 eV, or 11% of that one's binding against free atoms). It found 6 forms that the first hadn't, and missed 3. With a denser mesh (and a metal one layer thicker) or a wider sheet, the binding per atom of 12 clusters of four against free atoms moved by at most 0.09 eV (2%). Heaped less flat moved by at most 0.11 eV (10% of its mean size), but for one case whose new search missed the lowest heap, by 2.0 eV."], "members": [{"member": "Ag", "note": "Its own record lists doubts.", "PBEsol": 0.57, "r²SCAN+rVV10": 0.59, "RPBE": 0.44}, {"member": "Al", "note": "A reacted structure lies 0.5 eV lower in PBEsol. Its own record lists doubts.", "PBEsol": 0.55, "r²SCAN+rVV10": 0.32, "RPBE": 0.37}, {"member": "Au", "note": "In RPBE its lone adatom is another, from a wider search. Its own record lists doubts.", "PBEsol": 0.84, "r²SCAN+rVV10": 0.86, "RPBE": 0.59}, {"member": "Bi", "note": "Its own record lists doubts.", "PBEsol": 0.46, "r²SCAN+rVV10": 0.45, "RPBE": 0.55}, {"member": "Co", "note": "A reacted structure lies 0.5 eV lower in PBEsol. In r²SCAN+rVV10 its lone adatom is another, from a wider search. Its own record lists doubts.", "PBEsol": 0.2, "r²SCAN+rVV10": 0.06, "RPBE": 0.01}, {"member": "Cu", "note": "In r²SCAN+rVV10 and RPBE its lone adatom is another, from a wider search. Its own record lists doubts.", "PBEsol": 0.73, "r²SCAN+rVV10": 0.59, "RPBE": 0.6}, {"member": "Fe", "note": "Its own record lists doubts.", "PBEsol": 0.24, "r²SCAN+rVV10": 0.06, "RPBE": -0.05}, {"member": "In", "note": "Its own record lists doubts.", "PBEsol": 0.02, "r²SCAN+rVV10": -0.13}, {"member": "Ir", "note": "A reacted structure lies 1.0 eV lower in PBEsol. Its own record lists doubts.", "PBEsol": 0.82, "r²SCAN+rVV10": 0.75, "RPBE": 0.48}, {"member": "Mg", "note": "Its own record lists doubts.", "PBEsol": 0.13, "r²SCAN+rVV10": -0.03, "RPBE": 0.05}, {"member": "Mn", "note": "Its own record lists doubts.", "PBEsol": 0.11, "RPBE": -0.17}, {"member": "Ni", "note": "A reacted structure lies 0.5 eV lower in PBEsol. In RPBE its lone adatom is another, from a wider search. Its own record lists doubts.", "PBEsol": 0.34, "r²SCAN+rVV10": 0.38, "RPBE": 0.19}, {"member": "Pd", "note": "Its own record lists doubts.", "PBEsol": 0.35, "r²SCAN+rVV10": 0.3, "RPBE": 0.22}, {"member": "Pt", "note": "Its own record lists doubts.", "PBEsol": 0.83, "r²SCAN+rVV10": 0.63, "RPBE": 0.62}, {"member": "Rh", "note": "Its own record lists doubts.", "PBEsol": 0.58, "r²SCAN+rVV10": 0.47, "RPBE": 0.46}, {"member": "Ru", "note": "A reacted structure lies 0.6 eV lower in PBEsol. Its own record lists doubts.", "PBEsol": 0.71, "r²SCAN+rVV10": 0.76, "RPBE": 0.65}, {"member": "Sb", "note": "Its own record lists doubts.", "PBEsol": 0.36, "r²SCAN+rVV10": 0.36, "RPBE": 0.49}, {"member": "Sn", "note": "Its own record lists doubts.", "PBEsol": 0.02}, {"member": "Ta", "note": "The surface reacts, and a lower structure may well have been missed.", "PBEsol": -0.18, "r²SCAN+rVV10": -0.34, "RPBE": -0.05}, {"member": "Ti", "note": "The surface reacts, and a lower structure may well have been missed.", "PBEsol": 0.83, "r²SCAN+rVV10": 0.75, "RPBE": 0.31}, {"member": "W", "note": "The surface reacts, and a lower structure may well have been missed.", "PBEsol": -0.7, "r²SCAN+rVV10": -1.29, "RPBE": -0.43}, {"member": "Zn", "note": "Its own record lists doubts.", "PBEsol": 0.59, "r²SCAN+rVV10": 0.62, "RPBE": 0.51}], "agreement": {"margin": 0.04, "r²SCAN+rVV10 against PBEsol": {"on_each_member's_sign": {"agree": 18, "disagree": 0, "too_close_to_tell": 2}, "on_each_pair's_order": {"agree": 160, "disagree": 3, "too_close_to_tell": 27}, "mean_difference": -0.105, "mean_absolute_difference_as_percent_of_the_mean_size": 24.2, "mean_absolute_difference_in_changes_between_members_as_percent_of_their_mean_size": 34.3}, "RPBE against PBEsol": {"on_each_member's_sign": {"agree": 17, "disagree": 2, "too_close_to_tell": 1}, "on_each_pair's_order": {"agree": 140, "disagree": 19, "too_close_to_tell": 31}, "mean_difference": -0.126, "mean_absolute_difference_as_percent_of_the_mean_size": 37.2, "mean_absolute_difference_in_changes_between_members_as_percent_of_their_mean_size": 48.2}}}, {"quantity": "energy per atom over the bulk metal, in eV", "methods_and_checks": ["Slab DFT in our DFT code, on the lowest flat and heaped clusters that a search with learned potentials and DFT found. Each semilocal method relaxed those, and any hybrid's or VASP's values are single points. A positive binding is a gain. One that breaks or much stretches a bond of the slab counts as reacted, and is used only where no other was found, or where most clusters react. A cluster is heaped if an atom sits on top of others, or stands over 1.2 Å above one and clearly further from the slab, so an upright one counts. Any other is called flat, and can be tilted, puckered or even three-dimensional. Either may be a saddle. This method missed our own marks against measurements. In r²SCAN+rVV10, dimers' binding on metals had a median error of 47% (0.09 eV; always guessing the measured median gives 34%), too strong in 6 of 14, with the right sign in 10 of 11 changes over 0.1 eV. Lone atoms' binding, nearly all on metals, had a median error of 26% (0.53 eV; always guessing the measured median gives 15%), too strong in 21 of 26, with the right sign in 48 of 62 changes over 0.1 eV. Whether the flat cluster of six is the lower gave the observed wetting in 50 of 59 pairs, and wrongly said 'wets' in 9 and 'does not wet' in 0, while guessing that metals alone are wetted gets 50. No nitride, silica or passivated face was among these. The search can miss a form's lowest cluster, and the slab, its mesh or a sheet's cell can be too small. A search of twice the effort from another seed, on 25 random pairs whose surface mostly stays intact, ended over 0.1 eV lower for 8 of 129 structures and as much higher for 1 (by at most 1.2 eV, or 11% of that one's binding against free atoms). It found 6 forms that the first hadn't, and missed 3. With a denser mesh (and a metal one layer thicker) or a wider sheet, the binding per atom of 12 clusters of four against free atoms moved by at most 0.09 eV (2%). Heaped less flat moved by at most 0.11 eV (10% of its mean size), but for one case whose new search missed the lowest heap, by 2.0 eV."], "members": [{"member": "Ag", "note": "Its own record lists doubts.", "PBEsol": 0.87, "r²SCAN+rVV10": 0.87, "RPBE": 0.58}, {"member": "Al", "note": "A reacted structure lies 0.5 eV lower in PBEsol. Its own record lists doubts.", "PBEsol": -1.3, "r²SCAN+rVV10": -1.53, "RPBE": -1.13}, {"member": "Au", "note": "In RPBE its lone adatom is another, from a wider search. Its own record lists doubts.", "PBEsol": 1.02, "r²SCAN+rVV10": 1.08, "RPBE": 0.72}, {"member": "Co", "note": "A reacted structure lies 0.5 eV lower in PBEsol. In r²SCAN+rVV10 its lone adatom is another, from a wider search. Its own record lists doubts.", "PBEsol": 1.59, "r²SCAN+rVV10": 1.12, "RPBE": 1.38}, {"member": "Cu", "note": "In r²SCAN+rVV10 and RPBE its lone adatom is another, from a wider search. Its own record lists doubts.", "PBEsol": 0.88, "r²SCAN+rVV10": 0.92, "RPBE": 0.68}, {"member": "Fe", "note": "Its own record lists doubts.", "PBEsol": 1.12, "r²SCAN+rVV10": 0.67, "RPBE": 0.98}, {"member": "Ir", "note": "A reacted structure lies 1.0 eV lower in PBEsol. Its own record lists doubts.", "PBEsol": 2.81, "r²SCAN+rVV10": 2.88, "RPBE": 2.43}, {"member": "Mg", "note": "Its own record lists doubts.", "PBEsol": -1.43, "r²SCAN+rVV10": -1.69, "RPBE": -1.23}, {"member": "Nb", "note": "The surface reacts, and a lower structure may well have been missed.", "PBEsol": -2.64, "r²SCAN+rVV10": -3.05, "RPBE": -2.65}, {"member": "Ni", "note": "A reacted structure lies 0.5 eV lower in PBEsol. In RPBE its lone adatom is another, from a wider search. Its own record lists doubts.", "PBEsol": 1.42, "r²SCAN+rVV10": 1.1, "RPBE": 1.31}, {"member": "Pd", "note": "Its own record lists doubts.", "PBEsol": 1.59, "r²SCAN+rVV10": 1.53, "RPBE": 1.25}, {"member": "Pt", "note": "Its own record lists doubts.", "PBEsol": 1.91, "r²SCAN+rVV10": 2.01, "RPBE": 1.6}, {"member": "Re", "note": "The surface reacts, and a lower structure may well have been missed.", "PBEsol": 0.89, "r²SCAN+rVV10": 0.99, "RPBE": 0.6}, {"member": "Rh", "note": "Its own record lists doubts.", "PBEsol": 2.11, "r²SCAN+rVV10": 2.08, "RPBE": 2.01}, {"member": "Ru", "note": "A reacted structure lies 0.6 eV lower in PBEsol. Its own record lists doubts.", "PBEsol": 2.36, "r²SCAN+rVV10": 2.32, "RPBE": 2.3}, {"member": "Ta", "note": "The surface reacts, and a lower structure may well have been missed.", "PBEsol": -2.84, "r²SCAN+rVV10": -3.31, "RPBE": -2.88}, {"member": "Ti", "note": "The surface reacts, and a lower structure may well have been missed.", "PBEsol": -3.46, "r²SCAN+rVV10": -3.71, "RPBE": -3.38}, {"member": "W", "note": "The surface reacts, and a lower structure may well have been missed.", "PBEsol": -0.33, "r²SCAN+rVV10": -0.21, "RPBE": -0.55}, {"member": "Zn", "note": "Its own record lists doubts.", "PBEsol": -0.2, "r²SCAN+rVV10": -0.21, "RPBE": -0.28}], "agreement": {"margin": 0.04, "r²SCAN+rVV10 against PBEsol": {"on_each_member's_sign": {"agree": 19, "disagree": 0}, "on_each_pair's_order": {"agree": 159, "disagree": 4, "too_close_to_tell": 8}, "mean_difference": -0.132, "mean_absolute_difference_as_percent_of_the_mean_size": 11.3, "mean_absolute_difference_in_changes_between_members_as_percent_of_their_mean_size": 11.7}, "RPBE against PBEsol": {"on_each_member's_sign": {"agree": 19, "disagree": 0}, "on_each_pair's_order": {"agree": 165, "disagree": 1, "too_close_to_tell": 5}, "mean_difference": -0.138, "mean_absolute_difference_as_percent_of_the_mean_size": 11.5, "mean_absolute_difference_in_changes_between_members_as_percent_of_their_mean_size": 9.3}}}]}